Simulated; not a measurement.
{"series": "The cleavage of wurtzite crystals on (0 0 0 1)", "what_changes": "the crystal", "about": "These values are gathered from the members' own records, and the series may have further members that aren't given here. A pair of members is compared in the methods that have both. The methods disagree on it if two put it in opposite orders, each by more than any stated margin, and it's otherwise too close to tell if one is within that margin. Signs are counted likewise. A percentage is null where the mean size is within the margin. Agreement between methods doesn't show that they're right.", "quantities": [{"quantity": "the lowest relaxed work of separation, in J/m²", "methods_and_checks": ["The work of separation is the energy to part the crystal at a cut, per unit area, and so is the sum of the two new faces' energies. The rigid one moves the two sides apart with no atom relaxed, and the traction is its slope with the opening. r²SCAN relaxed a member in VASP 6.6.1 (a patched build), and any other functional is a single point on its structures, strained to its own lattice but for HSE06 and r²SCAN+rVV10. On the cases calculated so far, the main method missed its check against published measurements, most of them taken from abstracts or at second hand: Griffith's toughness was off by 31% (0.18 MPa√m) at the median of 37 measured planes of brittle crystals, and too low in 25, and the order was right in 92% of the pairs whose measurements differ by over 30%. The plane of lowest toughness was one that is seen to cleave most readily in 36 of 47 crystals."], "members": [{"member": "BeO", "note": "The narrow slab's relaxation reaches its held middle, whose bonds changed by up to 3.4% and whose forces reach 1.4 eV/Å. So a thicker slab may give a lower work. The narrow slab relaxed without the dipole correction, though its faces' levels differ by 3.5 eV. With it its ions would move a little, and those levels with them. The cut's two faces differ, and charge or a field can pass between them through so thin a slab. The work may then depend on its thickness. The rigid cut has no gap, as is usual for a polar cut, whose work may be much lower with a stepped cut in a larger cell than was searched. HSE06 ended with another total moment than r²SCAN's, so its value may be another state's.", "r2SCAN": 4.38, "PBEsol": 4.29, "r2SCAN+rVV10": 4.82, "HSE06": 4.16}, {"member": "BN", "note": "The narrow slab's relaxation reaches its held middle, whose bonds changed by up to 10.0% and whose forces reach 1.7 eV/Å. So a thicker slab may give a lower work. The narrow slab relaxed without the dipole correction, though its faces' levels differ by 2.2 eV. With it its ions would move a little, and those levels with them. Atoms over 2 Å below the narrow slab's faces moved by up to 2.7 Å, which in a metastable crystal may begin another phase. Part of the gain would then be the crystal's, and grow with the slab's thickness. The cut's two faces differ, and charge or a field can pass between them through so thin a slab. The work may then depend on its thickness. The rigid cut has no gap, as is usual for a polar cut, whose work may be much lower with a stepped cut in a larger cell than was searched. ", "r2SCAN": 8.38, "PBEsol": 9.11, "r2SCAN+rVV10": 9.19, "HSE06": 8.73}, {"member": "AlN", "note": "HSE06 ended with another total moment than r²SCAN's, so its value may be another state's. The narrow slab's relaxation reaches its held middle, whose bonds changed by up to 1.0% and whose forces reach 0.8 eV/Å. So a thicker slab may give a lower work. The narrow slab relaxed without the dipole correction, though its faces' levels differ by 1.6 eV. With it its ions would move a little, and those levels with them. The cut's two faces differ, and charge or a field can pass between them through so thin a slab. The work may then depend on its thickness. The rigid cut has no gap, as is usual for a polar cut, whose work may be much lower with a stepped cut in a larger cell than was searched. The wider slab relaxed without the dipole correction, though its faces' levels differ by 2.5 eV. With it its ions would move a little, and those levels with them.", "r2SCAN": 6.01, "PBEsol": 5.73, "r2SCAN+rVV10": 6.41, "HSE06": 5.9}, {"member": "SiC", "note": "The cut's two faces differ, and charge or a field can pass between them through so thin a slab. The work may then depend on its thickness. The rigid cut has no gap, as is usual for a polar cut, whose work may be much lower with a stepped cut in a larger cell than was searched.", "r2SCAN": 7.08, "PBEsol": 7.49, "r2SCAN+rVV10": 7.53, "HSE06": 7.33}, {"member": "ZnO", "note": "The narrow slab's relaxation reaches its held middle, whose bonds changed by up to 2.4% and whose forces reach 0.8 eV/Å. So a thicker slab may give a lower work. The narrow slab relaxed without the dipole correction, though its faces' levels differ by 3.9 eV. With it its ions would move a little, and those levels with them. The cut's two faces differ, and charge or a field can pass between them through so thin a slab. The work may then depend on its thickness. The rigid cut has no gap, as is usual for a polar cut, whose work may be much lower with a stepped cut in a larger cell than was searched. The wider slab relaxed without the dipole correction, though its faces' levels differ by 1.1 eV. With it its ions would move a little, and those levels with them.", "r2SCAN": 3.09, "PBEsol": 2.84, "r2SCAN+rVV10": 3.45, "HSE06": 2.89}, {"member": "ZnS", "note": "The narrow slab's relaxation reaches its held middle, whose bonds changed by up to 3.8% and whose forces reach 0.8 eV/Å. So a thicker slab may give a lower work. The narrow slab relaxed without the dipole correction, though its faces' levels differ by 4.5 eV. With it its ions would move a little, and those levels with them. The cut's two faces differ, and charge or a field can pass between them through so thin a slab. The work may then depend on its thickness. The rigid cut has no gap, as is usual for a polar cut, whose work may be much lower with a stepped cut in a larger cell than was searched.", "r2SCAN": 1.533, "PBEsol": 1.46, "r2SCAN+rVV10": 1.794, "HSE06": 1.392}, {"member": "GaN", "note": "HSE06 gave no result. The electrons didn't converge. The narrow slab relaxed without the dipole correction, though its faces' levels differ by 1.3 eV. With it its ions would move a little, and those levels with them. The cut's two faces differ, and charge or a field can pass between them through so thin a slab. The work may then depend on its thickness. The rigid cut has no gap, as is usual for a polar cut, whose work may be much lower with a stepped cut in a larger cell than was searched. HSE06 gave no result in the wider cell. One of its runs didn't converge, or ran out of time, from either of two starts.", "r2SCAN": 5.31, "PBEsol": 5.08, "r2SCAN+rVV10": 5.75}, {"member": "GaP", "note": "The narrow slab relaxed without the dipole correction, though its faces' levels differ by 1.5 eV. With it its ions would move a little, and those levels with them. The cut's two faces differ, and charge or a field can pass between them through so thin a slab. The work may then depend on its thickness. The rigid cut has no gap, as is usual for a polar cut, whose work may be much lower with a stepped cut in a larger cell than was searched. ", "r2SCAN": 2.27, "PBEsol": 2.12, "r2SCAN+rVV10": 2.54, "HSE06": 2.21}, {"member": "GaAs", "note": "HSE06 gave no result. The electrons didn't converge. The narrow slab relaxed without the dipole correction, though its faces' levels differ by 1.4 eV. With it its ions would move a little, and those levels with them. The cut's two faces differ, and charge or a field can pass between them through so thin a slab. The work may then depend on its thickness. The rigid cut has no gap, as is usual for a polar cut, whose work may be much lower with a stepped cut in a larger cell than was searched. r²SCAN+rVV10 gave no result in the wider cell. Its run crashed, or ran out of time or memory. HSE06 gave no result in the wider cell. Our computing time ended before its runs did. ", "r2SCAN": 1.754, "PBEsol": 1.602}, {"member": "CdS", "note": "The narrow slab's relaxation reaches its held middle, whose bonds changed by up to 3.0% and whose forces reach 0.6 eV/Å. So a thicker slab may give a lower work. The narrow slab relaxed without the dipole correction, though its faces' levels differ by 4.5 eV. With it its ions would move a little, and those levels with them. The cut's two faces differ, and charge or a field can pass between them through so thin a slab. The work may then depend on its thickness. The rigid cut has no gap, as is usual for a polar cut, whose work may be much lower with a stepped cut in a larger cell than was searched.", "r2SCAN": 1.215, "PBEsol": 1.144, "r2SCAN+rVV10": 1.426, "HSE06": 1.126}, {"member": "CdSe", "note": "The narrow slab's relaxation reaches its held middle, whose bonds changed by up to 5.1% and whose forces reach 0.8 eV/Å. So a thicker slab may give a lower work. The narrow slab relaxed without the dipole correction, though its faces' levels differ by 3.6 eV. With it its ions would move a little, and those levels with them. The cut's two faces differ, and charge or a field can pass between them through so thin a slab. The work may then depend on its thickness. The rigid cut has no gap, as is usual for a polar cut, whose work may be much lower with a stepped cut in a larger cell than was searched.", "r2SCAN": 0.95, "PBEsol": 0.9, "r2SCAN+rVV10": 1.138, "HSE06": 0.883}, {"member": "InP", "note": "The narrow slab relaxed without the dipole correction, though its faces' levels differ by 1.4 eV. With it its ions would move a little, and those levels with them. The cut's two faces differ, and charge or a field can pass between them through so thin a slab. The work may then depend on its thickness. The rigid cut has no gap, as is usual for a polar cut, whose work may be much lower with a stepped cut in a larger cell than was searched. ", "r2SCAN": 1.763, "PBEsol": 1.64, "r2SCAN+rVV10": 1.993, "HSE06": 1.729}, {"member": "InAs", "note": "HSE06 ended with another total moment than r²SCAN's, so its value may be another state's. The narrow slab relaxed without the dipole correction, though its faces' levels differ by 1.5 eV. With it its ions would move a little, and those levels with them. The cut's two faces differ, and charge or a field can pass between them through so thin a slab. The work may then depend on its thickness. The rigid cut has no gap, as is usual for a polar cut, whose work may be much lower with a stepped cut in a larger cell than was searched. HSE06 gave no result in the wider cell. One of its runs didn't converge, or ran out of time, from either of two starts.", "r2SCAN": 1.372, "PBEsol": 1.249, "r2SCAN+rVV10": 1.59}], "agreement": {"margin": 0.03, "all methods": {"on_each_member's_sign": {"agree": 13, "disagree": 0}, "on_each_pair's_order": {"agree": 77, "disagree": 0, "too_close_to_tell": 1}}, "PBEsol against r2SCAN": {"on_each_member's_sign": {"agree": 13, "disagree": 0}, "on_each_pair's_order": {"agree": 77, "disagree": 0, "too_close_to_tell": 1}, "mean_difference": -0.0348, "mean_absolute_difference_as_percent_of_the_mean_size": 6.1, "mean_absolute_difference_in_changes_between_members_as_percent_of_their_mean_size": 9.5}, "r2SCAN+rVV10 against r2SCAN": {"on_each_member's_sign": {"agree": 12, "disagree": 0}, "on_each_pair's_order": {"agree": 66, "disagree": 0}, "mean_difference": 0.357, "mean_absolute_difference_as_percent_of_the_mean_size": 9.9, "mean_absolute_difference_in_changes_between_members_as_percent_of_their_mean_size": 6.2}, "HSE06 against r2SCAN": {"on_each_member's_sign": {"agree": 10, "disagree": 0}, "on_each_pair's_order": {"agree": 45, "disagree": 0}, "mean_difference": -0.0321, "mean_absolute_difference_as_percent_of_the_mean_size": 4.1, "mean_absolute_difference_in_changes_between_members_as_percent_of_their_mean_size": 6.5}}}, {"quantity": "the rigid work of separation, in J/m²", "methods_and_checks": ["The work of separation is the energy to part the crystal at a cut, per unit area, and so is the sum of the two new faces' energies. The rigid one moves the two sides apart with no atom relaxed, and the traction is its slope with the opening. r²SCAN relaxed a member in VASP 6.6.1 (a patched build), and any other functional is a single point on its structures, strained to its own lattice but for HSE06 and r²SCAN+rVV10. On the cases calculated so far, the main method missed its check against published measurements, most of them taken from abstracts or at second hand: Griffith's toughness was off by 31% (0.18 MPa√m) at the median of 37 measured planes of brittle crystals, and too low in 25, and the order was right in 92% of the pairs whose measurements differ by over 30%. The plane of lowest toughness was one that is seen to cleave most readily in 36 of 47 crystals."], "members": [{"member": "BeO", "note": "The narrow slab's relaxation reaches its held middle, whose bonds changed by up to 3.4% and whose forces reach 1.4 eV/Å. So a thicker slab may give a lower work. The narrow slab relaxed without the dipole correction, though its faces' levels differ by 3.5 eV. With it its ions would move a little, and those levels with them. The cut's two faces differ, and charge or a field can pass between them through so thin a slab. The work may then depend on its thickness. The rigid cut has no gap, as is usual for a polar cut, whose work may be much lower with a stepped cut in a larger cell than was searched. HSE06 ended with another total moment than r²SCAN's, so its value may be another state's.", "r2SCAN": 9.83, "PBEsol": 9.32, "r2SCAN+rVV10": 10.21}, {"member": "BN", "note": "The narrow slab's relaxation reaches its held middle, whose bonds changed by up to 10.0% and whose forces reach 1.7 eV/Å. So a thicker slab may give a lower work. The narrow slab relaxed without the dipole correction, though its faces' levels differ by 2.2 eV. With it its ions would move a little, and those levels with them. Atoms over 2 Å below the narrow slab's faces moved by up to 2.7 Å, which in a metastable crystal may begin another phase. Part of the gain would then be the crystal's, and grow with the slab's thickness. The cut's two faces differ, and charge or a field can pass between them through so thin a slab. The work may then depend on its thickness. The rigid cut has no gap, as is usual for a polar cut, whose work may be much lower with a stepped cut in a larger cell than was searched. ", "r2SCAN": 13.24, "PBEsol": 13.59, "r2SCAN+rVV10": 13.84}, {"member": "AlN", "note": "HSE06 ended with another total moment than r²SCAN's, so its value may be another state's. The narrow slab's relaxation reaches its held middle, whose bonds changed by up to 1.0% and whose forces reach 0.8 eV/Å. So a thicker slab may give a lower work. The narrow slab relaxed without the dipole correction, though its faces' levels differ by 1.6 eV. With it its ions would move a little, and those levels with them. The cut's two faces differ, and charge or a field can pass between them through so thin a slab. The work may then depend on its thickness. The rigid cut has no gap, as is usual for a polar cut, whose work may be much lower with a stepped cut in a larger cell than was searched. The wider slab relaxed without the dipole correction, though its faces' levels differ by 2.5 eV. With it its ions would move a little, and those levels with them.", "r2SCAN": 7.96, "PBEsol": 7.7, "r2SCAN+rVV10": 8.34}, {"member": "SiC", "note": "The cut's two faces differ, and charge or a field can pass between them through so thin a slab. The work may then depend on its thickness. The rigid cut has no gap, as is usual for a polar cut, whose work may be much lower with a stepped cut in a larger cell than was searched.", "r2SCAN": 7.58, "PBEsol": 7.98, "r2SCAN+rVV10": 8.03}, {"member": "ZnO", "note": "The narrow slab's relaxation reaches its held middle, whose bonds changed by up to 2.4% and whose forces reach 0.8 eV/Å. So a thicker slab may give a lower work. The narrow slab relaxed without the dipole correction, though its faces' levels differ by 3.9 eV. With it its ions would move a little, and those levels with them. The cut's two faces differ, and charge or a field can pass between them through so thin a slab. The work may then depend on its thickness. The rigid cut has no gap, as is usual for a polar cut, whose work may be much lower with a stepped cut in a larger cell than was searched. The wider slab relaxed without the dipole correction, though its faces' levels differ by 1.1 eV. With it its ions would move a little, and those levels with them.", "r2SCAN": 4.47, "PBEsol": 4.03, "r2SCAN+rVV10": 4.81}, {"member": "ZnS", "note": "The narrow slab's relaxation reaches its held middle, whose bonds changed by up to 3.8% and whose forces reach 0.8 eV/Å. So a thicker slab may give a lower work. The narrow slab relaxed without the dipole correction, though its faces' levels differ by 4.5 eV. With it its ions would move a little, and those levels with them. The cut's two faces differ, and charge or a field can pass between them through so thin a slab. The work may then depend on its thickness. The rigid cut has no gap, as is usual for a polar cut, whose work may be much lower with a stepped cut in a larger cell than was searched.", "r2SCAN": 3.29, "PBEsol": 3.07, "r2SCAN+rVV10": 3.55}, {"member": "GaN", "note": "HSE06 gave no result. The electrons didn't converge. The narrow slab relaxed without the dipole correction, though its faces' levels differ by 1.3 eV. With it its ions would move a little, and those levels with them. The cut's two faces differ, and charge or a field can pass between them through so thin a slab. The work may then depend on its thickness. The rigid cut has no gap, as is usual for a polar cut, whose work may be much lower with a stepped cut in a larger cell than was searched. HSE06 gave no result in the wider cell. One of its runs didn't converge, or ran out of time, from either of two starts.", "r2SCAN": 6.57, "PBEsol": 6.5, "r2SCAN+rVV10": 6.98}, {"member": "GaP", "note": "The narrow slab relaxed without the dipole correction, though its faces' levels differ by 1.5 eV. With it its ions would move a little, and those levels with them. The cut's two faces differ, and charge or a field can pass between them through so thin a slab. The work may then depend on its thickness. The rigid cut has no gap, as is usual for a polar cut, whose work may be much lower with a stepped cut in a larger cell than was searched. ", "r2SCAN": 3.35, "PBEsol": 3.29, "r2SCAN+rVV10": 3.62}, {"member": "GaAs", "note": "HSE06 gave no result. The electrons didn't converge. The narrow slab relaxed without the dipole correction, though its faces' levels differ by 1.4 eV. With it its ions would move a little, and those levels with them. The cut's two faces differ, and charge or a field can pass between them through so thin a slab. The work may then depend on its thickness. The rigid cut has no gap, as is usual for a polar cut, whose work may be much lower with a stepped cut in a larger cell than was searched. r²SCAN+rVV10 gave no result in the wider cell. Its run crashed, or ran out of time or memory. HSE06 gave no result in the wider cell. Our computing time ended before its runs did. ", "r2SCAN": 2.74, "PBEsol": 2.66, "r2SCAN+rVV10": 3.0}, {"member": "CdS", "note": "The narrow slab's relaxation reaches its held middle, whose bonds changed by up to 3.0% and whose forces reach 0.6 eV/Å. So a thicker slab may give a lower work. The narrow slab relaxed without the dipole correction, though its faces' levels differ by 4.5 eV. With it its ions would move a little, and those levels with them. The cut's two faces differ, and charge or a field can pass between them through so thin a slab. The work may then depend on its thickness. The rigid cut has no gap, as is usual for a polar cut, whose work may be much lower with a stepped cut in a larger cell than was searched.", "r2SCAN": 2.39, "PBEsol": 2.21, "r2SCAN+rVV10": 2.6}, {"member": "CdSe", "note": "The narrow slab's relaxation reaches its held middle, whose bonds changed by up to 5.1% and whose forces reach 0.8 eV/Å. So a thicker slab may give a lower work. The narrow slab relaxed without the dipole correction, though its faces' levels differ by 3.6 eV. With it its ions would move a little, and those levels with them. The cut's two faces differ, and charge or a field can pass between them through so thin a slab. The work may then depend on its thickness. The rigid cut has no gap, as is usual for a polar cut, whose work may be much lower with a stepped cut in a larger cell than was searched.", "r2SCAN": 2.02, "PBEsol": 1.864, "r2SCAN+rVV10": 2.22}, {"member": "InN", "note": "The clean slab relaxed without the dipole correction, though its faces' levels differ by 1.4 eV. With it its ions would move a little, and those levels with them. The cut's two faces differ, and charge or a field can pass between them through so thin a slab. The work may then depend on its thickness. The rigid cut has no gap, as is usual for a polar cut, whose work may be much lower with a stepped cut in a larger cell than was searched. r²SCAN gave no result in the wider cells, so a reconstruction may have been missed. Our computing time ended before its runs did. A form in a wider cell had already reached a work about 3% lower, on the coarser mesh. So the relaxed work isn't this plane's lowest, and no toughness is given.", "r2SCAN": 4.21, "PBEsol": 4.16, "r2SCAN+rVV10": 4.55}, {"member": "InP", "note": "The narrow slab relaxed without the dipole correction, though its faces' levels differ by 1.4 eV. With it its ions would move a little, and those levels with them. The cut's two faces differ, and charge or a field can pass between them through so thin a slab. The work may then depend on its thickness. The rigid cut has no gap, as is usual for a polar cut, whose work may be much lower with a stepped cut in a larger cell than was searched. ", "r2SCAN": 2.65, "PBEsol": 2.6, "r2SCAN+rVV10": 2.88}, {"member": "InAs", "note": "HSE06 ended with another total moment than r²SCAN's, so its value may be another state's. The narrow slab relaxed without the dipole correction, though its faces' levels differ by 1.5 eV. With it its ions would move a little, and those levels with them. The cut's two faces differ, and charge or a field can pass between them through so thin a slab. The work may then depend on its thickness. The rigid cut has no gap, as is usual for a polar cut, whose work may be much lower with a stepped cut in a larger cell than was searched. HSE06 gave no result in the wider cell. One of its runs didn't converge, or ran out of time, from either of two starts.", "r2SCAN": 2.21, "PBEsol": 2.15, "r2SCAN+rVV10": 2.44}], "agreement": {"margin": 0.03, "all methods": {"on_each_member's_sign": {"agree": 14, "disagree": 0}, "on_each_pair's_order": {"agree": 89, "disagree": 2}}, "PBEsol against r2SCAN": {"on_each_member's_sign": {"agree": 14, "disagree": 0}, "on_each_pair's_order": {"agree": 89, "disagree": 2}, "mean_difference": -0.099, "mean_absolute_difference_as_percent_of_the_mean_size": 4.0, "mean_absolute_difference_in_changes_between_members_as_percent_of_their_mean_size": 7.3}, "r2SCAN+rVV10 against r2SCAN": {"on_each_member's_sign": {"agree": 14, "disagree": 0}, "on_each_pair's_order": {"agree": 91, "disagree": 0}, "mean_difference": 0.326, "mean_absolute_difference_as_percent_of_the_mean_size": 6.3, "mean_absolute_difference_in_changes_between_members_as_percent_of_their_mean_size": 3.4}}}, {"quantity": "the peak of the rigid traction, in GPa", "methods_and_checks": ["The work of separation is the energy to part the crystal at a cut, per unit area, and so is the sum of the two new faces' energies. The rigid one moves the two sides apart with no atom relaxed, and the traction is its slope with the opening. r²SCAN relaxed a member in VASP 6.6.1 (a patched build), and any other functional is a single point on its structures, strained to its own lattice but for HSE06 and r²SCAN+rVV10. On the cases calculated so far, the main method missed its check against published measurements, most of them taken from abstracts or at second hand: Griffith's toughness was off by 31% (0.18 MPa√m) at the median of 37 measured planes of brittle crystals, and too low in 25, and the order was right in 92% of the pairs whose measurements differ by over 30%. The plane of lowest toughness was one that is seen to cleave most readily in 36 of 47 crystals."], "members": [{"member": "BeO", "note": "The narrow slab's relaxation reaches its held middle, whose bonds changed by up to 3.4% and whose forces reach 1.4 eV/Å. So a thicker slab may give a lower work. The narrow slab relaxed without the dipole correction, though its faces' levels differ by 3.5 eV. With it its ions would move a little, and those levels with them. The cut's two faces differ, and charge or a field can pass between them through so thin a slab. The work may then depend on its thickness. The rigid cut has no gap, as is usual for a polar cut, whose work may be much lower with a stepped cut in a larger cell than was searched. HSE06 ended with another total moment than r²SCAN's, so its value may be another state's.", "r2SCAN": 57.9, "PBEsol": 55.6, "r2SCAN+rVV10": 58.9}, {"member": "BN", "note": "The narrow slab's relaxation reaches its held middle, whose bonds changed by up to 10.0% and whose forces reach 1.7 eV/Å. So a thicker slab may give a lower work. The narrow slab relaxed without the dipole correction, though its faces' levels differ by 2.2 eV. With it its ions would move a little, and those levels with them. Atoms over 2 Å below the narrow slab's faces moved by up to 2.7 Å, which in a metastable crystal may begin another phase. Part of the gain would then be the crystal's, and grow with the slab's thickness. The cut's two faces differ, and charge or a field can pass between them through so thin a slab. The work may then depend on its thickness. The rigid cut has no gap, as is usual for a polar cut, whose work may be much lower with a stepped cut in a larger cell than was searched. ", "r2SCAN": 101.2, "PBEsol": 99.3, "r2SCAN+rVV10": 102.4}, {"member": "AlN", "note": "HSE06 ended with another total moment than r²SCAN's, so its value may be another state's. The narrow slab's relaxation reaches its held middle, whose bonds changed by up to 1.0% and whose forces reach 0.8 eV/Å. So a thicker slab may give a lower work. The narrow slab relaxed without the dipole correction, though its faces' levels differ by 1.6 eV. With it its ions would move a little, and those levels with them. The cut's two faces differ, and charge or a field can pass between them through so thin a slab. The work may then depend on its thickness. The rigid cut has no gap, as is usual for a polar cut, whose work may be much lower with a stepped cut in a larger cell than was searched. The wider slab relaxed without the dipole correction, though its faces' levels differ by 2.5 eV. With it its ions would move a little, and those levels with them.", "r2SCAN": 51.2, "PBEsol": 48.2, "r2SCAN+rVV10": 51.9}, {"member": "SiC", "note": "The cut's two faces differ, and charge or a field can pass between them through so thin a slab. The work may then depend on its thickness. The rigid cut has no gap, as is usual for a polar cut, whose work may be much lower with a stepped cut in a larger cell than was searched.", "r2SCAN": 57.6, "PBEsol": 55.8, "r2SCAN+rVV10": 58.4}, {"member": "ZnO", "note": "The narrow slab's relaxation reaches its held middle, whose bonds changed by up to 2.4% and whose forces reach 0.8 eV/Å. So a thicker slab may give a lower work. The narrow slab relaxed without the dipole correction, though its faces' levels differ by 3.9 eV. With it its ions would move a little, and those levels with them. The cut's two faces differ, and charge or a field can pass between them through so thin a slab. The work may then depend on its thickness. The rigid cut has no gap, as is usual for a polar cut, whose work may be much lower with a stepped cut in a larger cell than was searched. The wider slab relaxed without the dipole correction, though its faces' levels differ by 1.1 eV. With it its ions would move a little, and those levels with them.", "r2SCAN": 29.3, "PBEsol": 27.3, "r2SCAN+rVV10": 30.5}, {"member": "ZnS", "note": "The narrow slab's relaxation reaches its held middle, whose bonds changed by up to 3.8% and whose forces reach 0.8 eV/Å. So a thicker slab may give a lower work. The narrow slab relaxed without the dipole correction, though its faces' levels differ by 4.5 eV. With it its ions would move a little, and those levels with them. The cut's two faces differ, and charge or a field can pass between them through so thin a slab. The work may then depend on its thickness. The rigid cut has no gap, as is usual for a polar cut, whose work may be much lower with a stepped cut in a larger cell than was searched.", "r2SCAN": 17.2, "PBEsol": 16.8, "r2SCAN+rVV10": 18.0}, {"member": "GaN", "note": "HSE06 gave no result. The electrons didn't converge. The narrow slab relaxed without the dipole correction, though its faces' levels differ by 1.3 eV. With it its ions would move a little, and those levels with them. The cut's two faces differ, and charge or a field can pass between them through so thin a slab. The work may then depend on its thickness. The rigid cut has no gap, as is usual for a polar cut, whose work may be much lower with a stepped cut in a larger cell than was searched. HSE06 gave no result in the wider cell. One of its runs didn't converge, or ran out of time, from either of two starts.", "r2SCAN": 46.0, "PBEsol": 43.6, "r2SCAN+rVV10": 47.1}, {"member": "GaP", "note": "The narrow slab relaxed without the dipole correction, though its faces' levels differ by 1.5 eV. With it its ions would move a little, and those levels with them. The cut's two faces differ, and charge or a field can pass between them through so thin a slab. The work may then depend on its thickness. The rigid cut has no gap, as is usual for a polar cut, whose work may be much lower with a stepped cut in a larger cell than was searched. ", "r2SCAN": 21.1, "PBEsol": 20.2, "r2SCAN+rVV10": 21.7}, {"member": "GaAs", "note": "HSE06 gave no result. The electrons didn't converge. The narrow slab relaxed without the dipole correction, though its faces' levels differ by 1.4 eV. With it its ions would move a little, and those levels with them. The cut's two faces differ, and charge or a field can pass between them through so thin a slab. The work may then depend on its thickness. The rigid cut has no gap, as is usual for a polar cut, whose work may be much lower with a stepped cut in a larger cell than was searched. r²SCAN+rVV10 gave no result in the wider cell. Its run crashed, or ran out of time or memory. HSE06 gave no result in the wider cell. Our computing time ended before its runs did. ", "r2SCAN": 17.4, "PBEsol": 16.4, "r2SCAN+rVV10": 18.1}, {"member": "CdS", "note": "The narrow slab's relaxation reaches its held middle, whose bonds changed by up to 3.0% and whose forces reach 0.6 eV/Å. So a thicker slab may give a lower work. The narrow slab relaxed without the dipole correction, though its faces' levels differ by 4.5 eV. With it its ions would move a little, and those levels with them. The cut's two faces differ, and charge or a field can pass between them through so thin a slab. The work may then depend on its thickness. The rigid cut has no gap, as is usual for a polar cut, whose work may be much lower with a stepped cut in a larger cell than was searched.", "r2SCAN": 12.3, "PBEsol": 12.2, "r2SCAN+rVV10": 13.0}, {"member": "CdSe", "note": "The narrow slab's relaxation reaches its held middle, whose bonds changed by up to 5.1% and whose forces reach 0.8 eV/Å. So a thicker slab may give a lower work. The narrow slab relaxed without the dipole correction, though its faces' levels differ by 3.6 eV. With it its ions would move a little, and those levels with them. The cut's two faces differ, and charge or a field can pass between them through so thin a slab. The work may then depend on its thickness. The rigid cut has no gap, as is usual for a polar cut, whose work may be much lower with a stepped cut in a larger cell than was searched.", "r2SCAN": 10.4, "PBEsol": 10.2, "r2SCAN+rVV10": 11.0}, {"member": "InN", "note": "The clean slab relaxed without the dipole correction, though its faces' levels differ by 1.4 eV. With it its ions would move a little, and those levels with them. The cut's two faces differ, and charge or a field can pass between them through so thin a slab. The work may then depend on its thickness. The rigid cut has no gap, as is usual for a polar cut, whose work may be much lower with a stepped cut in a larger cell than was searched. r²SCAN gave no result in the wider cells, so a reconstruction may have been missed. Our computing time ended before its runs did. A form in a wider cell had already reached a work about 3% lower, on the coarser mesh. So the relaxed work isn't this plane's lowest, and no toughness is given.", "r2SCAN": 28.9, "PBEsol": 27.5, "r2SCAN+rVV10": 29.9}, {"member": "InP", "note": "The narrow slab relaxed without the dipole correction, though its faces' levels differ by 1.4 eV. With it its ions would move a little, and those levels with them. The cut's two faces differ, and charge or a field can pass between them through so thin a slab. The work may then depend on its thickness. The rigid cut has no gap, as is usual for a polar cut, whose work may be much lower with a stepped cut in a larger cell than was searched. ", "r2SCAN": 15.8, "PBEsol": 15.3, "r2SCAN+rVV10": 16.5}, {"member": "InAs", "note": "HSE06 ended with another total moment than r²SCAN's, so its value may be another state's. The narrow slab relaxed without the dipole correction, though its faces' levels differ by 1.5 eV. With it its ions would move a little, and those levels with them. The cut's two faces differ, and charge or a field can pass between them through so thin a slab. The work may then depend on its thickness. The rigid cut has no gap, as is usual for a polar cut, whose work may be much lower with a stepped cut in a larger cell than was searched. HSE06 gave no result in the wider cell. One of its runs didn't converge, or ran out of time, from either of two starts.", "r2SCAN": 13.2, "PBEsol": 12.8, "r2SCAN+rVV10": 13.8}], "agreement": {"margin": 0.3, "all methods": {"on_each_member's_sign": {"agree": 14, "disagree": 0}, "on_each_pair's_order": {"agree": 88, "disagree": 0, "too_close_to_tell": 3}}, "PBEsol against r2SCAN": {"on_each_member's_sign": {"agree": 14, "disagree": 0}, "on_each_pair's_order": {"agree": 88, "disagree": 0, "too_close_to_tell": 3}, "mean_difference": -1.31, "mean_absolute_difference_as_percent_of_the_mean_size": 3.8, "mean_absolute_difference_in_changes_between_members_as_percent_of_their_mean_size": 4.0}, "r2SCAN+rVV10 against r2SCAN": {"on_each_member's_sign": {"agree": 14, "disagree": 0}, "on_each_pair's_order": {"agree": 89, "disagree": 0, "too_close_to_tell": 2}, "mean_difference": 0.836, "mean_absolute_difference_as_percent_of_the_mean_size": 2.4, "mean_absolute_difference_in_changes_between_members_as_percent_of_their_mean_size": 0.9}}}, {"quantity": "Griffith's toughness at its least, in MPa√m", "methods_and_checks": ["The work of separation is the energy to part the crystal at a cut, per unit area, and so is the sum of the two new faces' energies. The rigid one moves the two sides apart with no atom relaxed, and the traction is its slope with the opening. r²SCAN relaxed a member in VASP 6.6.1 (a patched build), and any other functional is a single point on its structures, strained to its own lattice but for HSE06 and r²SCAN+rVV10. On the cases calculated so far, the main method missed its check against published measurements, most of them taken from abstracts or at second hand: Griffith's toughness was off by 31% (0.18 MPa√m) at the median of 37 measured planes of brittle crystals, and too low in 25, and the order was right in 92% of the pairs whose measurements differ by over 30%. The plane of lowest toughness was one that is seen to cleave most readily in 36 of 47 crystals."], "members": [{"member": "BeO", "note": "The narrow slab's relaxation reaches its held middle, whose bonds changed by up to 3.4% and whose forces reach 1.4 eV/Å. So a thicker slab may give a lower work. The narrow slab relaxed without the dipole correction, though its faces' levels differ by 3.5 eV. With it its ions would move a little, and those levels with them. The cut's two faces differ, and charge or a field can pass between them through so thin a slab. The work may then depend on its thickness. The rigid cut has no gap, as is usual for a polar cut, whose work may be much lower with a stepped cut in a larger cell than was searched. HSE06 ended with another total moment than r²SCAN's, so its value may be another state's.", "r2SCAN": 1.37}, {"member": "BN", "note": "The narrow slab's relaxation reaches its held middle, whose bonds changed by up to 10.0% and whose forces reach 1.7 eV/Å. So a thicker slab may give a lower work. The narrow slab relaxed without the dipole correction, though its faces' levels differ by 2.2 eV. With it its ions would move a little, and those levels with them. Atoms over 2 Å below the narrow slab's faces moved by up to 2.7 Å, which in a metastable crystal may begin another phase. Part of the gain would then be the crystal's, and grow with the slab's thickness. The cut's two faces differ, and charge or a field can pass between them through so thin a slab. The work may then depend on its thickness. The rigid cut has no gap, as is usual for a polar cut, whose work may be much lower with a stepped cut in a larger cell than was searched. ", "r2SCAN": 2.81}, {"member": "AlN", "note": "HSE06 ended with another total moment than r²SCAN's, so its value may be another state's. The narrow slab's relaxation reaches its held middle, whose bonds changed by up to 1.0% and whose forces reach 0.8 eV/Å. So a thicker slab may give a lower work. The narrow slab relaxed without the dipole correction, though its faces' levels differ by 1.6 eV. With it its ions would move a little, and those levels with them. The cut's two faces differ, and charge or a field can pass between them through so thin a slab. The work may then depend on its thickness. The rigid cut has no gap, as is usual for a polar cut, whose work may be much lower with a stepped cut in a larger cell than was searched. The wider slab relaxed without the dipole correction, though its faces' levels differ by 2.5 eV. With it its ions would move a little, and those levels with them.", "r2SCAN": 1.44}, {"member": "SiC", "note": "The cut's two faces differ, and charge or a field can pass between them through so thin a slab. The work may then depend on its thickness. The rigid cut has no gap, as is usual for a polar cut, whose work may be much lower with a stepped cut in a larger cell than was searched.", "r2SCAN": 1.87}, {"member": "ZnO", "note": "The narrow slab's relaxation reaches its held middle, whose bonds changed by up to 2.4% and whose forces reach 0.8 eV/Å. So a thicker slab may give a lower work. The narrow slab relaxed without the dipole correction, though its faces' levels differ by 3.9 eV. With it its ions would move a little, and those levels with them. The cut's two faces differ, and charge or a field can pass between them through so thin a slab. The work may then depend on its thickness. The rigid cut has no gap, as is usual for a polar cut, whose work may be much lower with a stepped cut in a larger cell than was searched. The wider slab relaxed without the dipole correction, though its faces' levels differ by 1.1 eV. With it its ions would move a little, and those levels with them.", "r2SCAN": 0.66}, {"member": "ZnS", "note": "The narrow slab's relaxation reaches its held middle, whose bonds changed by up to 3.8% and whose forces reach 0.8 eV/Å. So a thicker slab may give a lower work. The narrow slab relaxed without the dipole correction, though its faces' levels differ by 4.5 eV. With it its ions would move a little, and those levels with them. The cut's two faces differ, and charge or a field can pass between them through so thin a slab. The work may then depend on its thickness. The rigid cut has no gap, as is usual for a polar cut, whose work may be much lower with a stepped cut in a larger cell than was searched.", "r2SCAN": 0.411}, {"member": "GaN", "note": "HSE06 gave no result. The electrons didn't converge. The narrow slab relaxed without the dipole correction, though its faces' levels differ by 1.3 eV. With it its ions would move a little, and those levels with them. The cut's two faces differ, and charge or a field can pass between them through so thin a slab. The work may then depend on its thickness. The rigid cut has no gap, as is usual for a polar cut, whose work may be much lower with a stepped cut in a larger cell than was searched. HSE06 gave no result in the wider cell. One of its runs didn't converge, or ran out of time, from either of two starts.", "r2SCAN": 1.3}, {"member": "GaP", "note": "The narrow slab relaxed without the dipole correction, though its faces' levels differ by 1.5 eV. With it its ions would move a little, and those levels with them. The cut's two faces differ, and charge or a field can pass between them through so thin a slab. The work may then depend on its thickness. The rigid cut has no gap, as is usual for a polar cut, whose work may be much lower with a stepped cut in a larger cell than was searched. ", "r2SCAN": 0.6}, {"member": "GaAs", "note": "HSE06 gave no result. The electrons didn't converge. The narrow slab relaxed without the dipole correction, though its faces' levels differ by 1.4 eV. With it its ions would move a little, and those levels with them. The cut's two faces differ, and charge or a field can pass between them through so thin a slab. The work may then depend on its thickness. The rigid cut has no gap, as is usual for a polar cut, whose work may be much lower with a stepped cut in a larger cell than was searched. r²SCAN+rVV10 gave no result in the wider cell. Its run crashed, or ran out of time or memory. HSE06 gave no result in the wider cell. Our computing time ended before its runs did. ", "r2SCAN": 0.48}, {"member": "CdS", "note": "The narrow slab's relaxation reaches its held middle, whose bonds changed by up to 3.0% and whose forces reach 0.6 eV/Å. So a thicker slab may give a lower work. The narrow slab relaxed without the dipole correction, though its faces' levels differ by 4.5 eV. With it its ions would move a little, and those levels with them. The cut's two faces differ, and charge or a field can pass between them through so thin a slab. The work may then depend on its thickness. The rigid cut has no gap, as is usual for a polar cut, whose work may be much lower with a stepped cut in a larger cell than was searched.", "r2SCAN": 0.266}, {"member": "CdSe", "note": "The narrow slab's relaxation reaches its held middle, whose bonds changed by up to 5.1% and whose forces reach 0.8 eV/Å. So a thicker slab may give a lower work. The narrow slab relaxed without the dipole correction, though its faces' levels differ by 3.6 eV. With it its ions would move a little, and those levels with them. The cut's two faces differ, and charge or a field can pass between them through so thin a slab. The work may then depend on its thickness. The rigid cut has no gap, as is usual for a polar cut, whose work may be much lower with a stepped cut in a larger cell than was searched.", "r2SCAN": 0.221}, {"member": "InP", "note": "The narrow slab relaxed without the dipole correction, though its faces' levels differ by 1.4 eV. With it its ions would move a little, and those levels with them. The cut's two faces differ, and charge or a field can pass between them through so thin a slab. The work may then depend on its thickness. The rigid cut has no gap, as is usual for a polar cut, whose work may be much lower with a stepped cut in a larger cell than was searched. ", "r2SCAN": 0.424}, {"member": "InAs", "note": "HSE06 ended with another total moment than r²SCAN's, so its value may be another state's. The narrow slab relaxed without the dipole correction, though its faces' levels differ by 1.5 eV. With it its ions would move a little, and those levels with them. The cut's two faces differ, and charge or a field can pass between them through so thin a slab. The work may then depend on its thickness. The rigid cut has no gap, as is usual for a polar cut, whose work may be much lower with a stepped cut in a larger cell than was searched. HSE06 gave no result in the wider cell. One of its runs didn't converge, or ran out of time, from either of two starts.", "r2SCAN": 0.342}]}]}